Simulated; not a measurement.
{"formula": "Rb2NaCmF6", "space_group": "I4/m", "property": "orbital make-up of the electronic states", "method": {"name": "r²SCAN, with Löwdin's projections of the states", "program": "our DFT code", "known_error": "In our tests on 61 crystals, our DFT code and VASP agreed within 0.05 eV on a centre and 1 point on a share nine times in ten, but another choice of orbitals often changes a share by 10 to 60% of itself, and typically moves a centre by 0.1 eV, or by 0.3 for an early metal's d and 0.7 for a metal's p."}, "notes": ["Our DFT code projects the states on free atoms' orbitals, made orthogonal by Löwdin's method, and our own script averages over energy, so counts and shares are approximate.", "A shell's centre is the mean energy of the middle 80% of its filled states, over all its element's atoms, and its marks are the means around their 10% and 90% points. Its count includes its share of the bonds, so a formally empty shell has one too.", "What a shell has below the lowest energy that is counted, as in the 2s bands of N, O and F, is left out, so its count can be short.", "Energies are from the valence-band top, and states are counted down to −12 eV, or −17 for Rb 4p. A shell may have gaps between its marks, so its centre is a mean and needn't be a level. Weight in a distant band can pull a mark far out, and the centre too.", "In reality the 5f states of Cm are much changed by spin–orbit coupling and by correlation, which are left out, so their figures are only a rough guide.", "The shares of the highest filled and the lowest empty state are means over any states that are degenerate with them. Those within 0.3 eV can differ, since a flatter band nearby can outweigh that state.", "The rest of the states lies in shells that aren't named, such as most elements' outer s, or in no orbital, as between the atoms. At the lowest empty state it is so large that the named shells are a poor description. Most metals' empty p shells aren't projected on, so their neighbours' counts and shares take in part of that weight.", "The d shell of Cm is wide enough to take in part of the neighbours' states, so its weight in the filled states can be too high.", "These states are calculated without spin–orbit coupling, which would split Rb 4p.", "The remaining notes are on the crystal's structure and ground state.", "Nearly all the compounds of Cm from which the hull is built are copies of like elements' compounds, so a missing competing phase is likelier than usual.", "The gap of a halide in r²SCAN is typically 25 to 35% too narrow, by our tests.", "With spin–orbit coupling a gap in r²SCAN is usually too narrow, so it needn't be nearer the real one than the gap without.", "r²SCAN can choose the wrong magnetic order, or give one to a crystal that really has none."], "caution": "The crystal's structure or ground state is in some doubt; see the notes after the results.", "structure": {"cell": {"a": 6.299, "c": 9.123}, "sites": [["Rb", "4d", 0, 0.5, 0.25], ["Na", "2a", 0, 0, 0], ["Cm", "2b", 0, 0, 0.5], ["F", "4e", 0, 0, 0.2514], ["F", "8h", 0.2002, 0.3015, 0]], "relaxed_in": "r²SCAN", "starting_structure": "a guess, made by putting other elements into another crystal's structure, with its cell estimated from like compounds, by learned potentials and a fit to DFT's volumes"}, "values": {"filled_shells": {"Rb 4p": {"electrons_per_atom": 6.0, "centre_eV": -9.56, "lower_mark_eV": -9.7, "upper_mark_eV": -9.5}, "Cm 6d": {"electrons_per_atom": 1.0, "centre_eV": -3.86, "lower_mark_eV": -5.9, "upper_mark_eV": -3.5}, "Cm 5f": {"electrons_per_atom": 7.1, "centre_eV": -0.42, "lower_mark_eV": -2.3, "upper_mark_eV": 0.0}, "F 2p": {"electrons_per_atom": 5.7, "centre_eV": -3.34, "lower_mark_eV": -4.1, "upper_mark_eV": -2.8}}, "shares_within_0.3_eV_of_the_valence_band_top_percent": {"Cm 5f": 83, "F 2p": 16, "the rest": 1}, "shares_within_0.3_eV_of_the_conduction_band_bottom_percent": {"Cm 5f": 96, "the rest": 4}, "shares_of_the_highest_filled_state_percent": {"Cm 5f": 82, "F 2p": 17, "the rest": 1}, "shares_of_the_lowest_empty_state_percent": {"the rest": 100}, "other_spins_edge_below_the_valence_band_top_eV": 2.7, "other_spins_edge_above_the_conduction_band_bottom_eV": 0.02, "top_and_bottom_have_opposite_spins": false}, "ground_state": {"method": "r²SCAN", "program": "our DFT code", "energy_above_hull_meV_per_atom": 40, "magnetic_order": "ferromagnetic", "kind_of_order_is_decided_in_this_method": false}, "notes_on_the_results": {"notes": ["The highest energy at which Rb 4p holds most of the states is −9.42 eV, and the next band begins 4.85 eV above that.", "The remaining notes are on the crystal's structure and ground state.", "The magnetic order is undecided, since the lowest states are too close to rank with confidence."]}, "run_times": {"this_property": ["Our DFT code, r²SCAN single point with density of states (10 atoms, 6×6×6 k-mesh, 12×12×12 k-mesh for the density of states, spin-polarised): 50 s on 16 vCPUs (Intel Xeon)."]}}